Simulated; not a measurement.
{"subject": "Diffusion of B along the Σ3 (110) twist boundary of Mo (bcc)", "series": ["Solutes and the host's own atoms diffusing along the Σ3 (110) twist boundary of Mo (bcc), in which the moving element changes", "Diffusion of B along grain boundaries of Mo (bcc), in which the boundary changes", "Diffusion of B along the Σ3 (110) twist boundary of metals, in which the host changes"], "method": "Plane-wave PAW r²SCAN, at a cutoff of 450 eV, with no spin–orbit coupling, zero-point energy, tunnelling or entropy. The periodic cell has 156 sites and one defect, 9.5 Å from its images. Its size is fixed, as are the atoms at its second boundary, 15.6 Å away on one side and 13.5 Å on the other side. The perfect crystal's cell has 128 sites, and meshes that are about as dense. A learned potential proposed the defect's forms and the hops between them, some of several atoms at once, within about 4.5 Å of the boundary. An optimiser of ours then relaxed on r²SCAN's forces the forms that might be lowest, and the forms and saddles of the lowest routes, aiming at 0.03 eV/Å, on 4 k-points and with a Gaussian smearing of 0.25 eV. Those runs had no spin. Hops in which atoms pass from site to site in a ring round the cell were left out. Each relaxed hop was traced from end to end, in steps that move no atom by more than about 1 Å, so a short one may have no points but its ends and its top. No frequencies were calculated. Each energy is a single point on 23 k-points, with a search for lower electronic states, extrapolated from a smearing of 0.15 eV. There the program solves a few k-points and interpolates to the rest, and the search's trials take a coarser mesh. The other methods are such single points on r²SCAN's deciding structures, on 23 k-points, scaled to their own volume of Mo: PBEsol (300 eV, lengths × 0.9932) and RPBE (300 eV, lengths × 1.008). Lengths, charges and moments are r²SCAN's. A route is a chain of hops that carries B on without end, at least partly along the named direction, and its migration barrier is its highest point over that defect's lowest form. Each activation energy counts from the lowest state in its own cell, so where the boundary binds the mover it can have a higher one than the crystal and still carry more. An activation energy adds the cost of forming that defect from the lowest state of B in the same cell, with the host's atoms taken from or given to the perfect crystal. B was made to travel only as an interstitial.", "known_errors": "In random cases without a gap, a second search, twice as hard and on another potential, changed the easiest direction's value by 0.03 eV on average (2% of the mean value), and by over 0.1 eV in 4 of 32, and the other direction's by 0.02 eV on average (1% of the mean value), and by over 0.1 eV in 3 of 32. In tests, mostly of metals' grain boundaries, a new search in a cell of about twice the area changed the easiest direction's value by 0.15 eV on average (8% of the mean value), and by over 0.1 eV in 7 of 12, and the other direction's by 0.13 eV on average (6% of the mean value), and by over 0.1 eV in 3 of 11. One ordered boundary or interface at 0 K isn't a real one, which is more disordered and has many routes.", "lab_check": "This sort missed its lab check, of activation energies in metals. Differences between guests in one metal were off by 0.41 eV, or 148% of their measured size. Differences between metals' self-diffusion were off by 0.50 eV, or 54% of their measured size. Most guests' measurements are of the triple product, which includes segregation, and were compared with the route's top over the guest in the perfect crystal. The median of three of our higher-energy boundaries stood for a polycrystal. Each was taken in its easiest direction, though a real polycrystal needs the harder ones too.", "clean_boundary": {"method": "r²SCAN", "crystal": "bcc", "sigma": 3, "disorientation_deg": 60.0, "energy_J_m2": 0.673, "excess_volume_A": 0.07, "work_of_separation_J_m2": 5.39, "roomiest_hole_radius_A": 1.93, "roomiest_hole_radius_in_the_bulk_A": 1.76, "repeat_in_coincidence_cells": 1, "found_by": "A search of 2,604 trials on interatomic potentials, ranked by the learned PET-MAD, varied the grains' slide, the boundary's number of atoms and its repeat, at the crystal's composition. r²SCAN relaxed the lowest candidates, and this is the lowest of those that ended soundly, or the simplest that ties with it."}, "doubts": ["Some of these results are doubtful; see the notes after them."], "in_the_perfect_crystal": [{"defect": "B on a site", "searched": {"PET-MAD": {"starts": 5, "forms": 1}, "r²SCAN": {"forms": 1}}, "forms": [{"form": "A", "B": {"neighbours_A": {"Mo": [2.45, 2.46, 2.46, 2.47, 2.63]}, "next_atom_beyond_those_A": 3.0, "Voronoi_volume_A3": 14.9, "from_the_nearest_Mo_site_A": 0.48, "Bader_charge_e": -0.77}, "over_the_lowest_form_eV": {"r²SCAN": 0.0}}], "lowest_form_over_the_lowest_state_of_B_here_eV": {"r²SCAN": 0.35, "PBEsol": 0.19, "RPBE": 0.39}}, {"defect": "B as an interstitial", "searched": {"PET-MAD": {"starts": 18, "forms": 2, "paths": 10}, "r²SCAN": {"forms": 1, "paths": 1}}, "forms": [{"form": "A", "B": {"neighbours_A": {"Mo": [1.98, 1.98, 2.2, 2.2, 2.21, 2.21]}, "next_atom_beyond_those_A": 3.53, "Voronoi_volume_A3": 9.6, "Bader_charge_e": -1.09}, "over_the_lowest_form_eV": {"r²SCAN": 0.0}}], "lowest_form_over_the_lowest_state_of_B_here_eV": {"r²SCAN": 0.0, "PBEsol": 0.0, "RPBE": 0.0}, "main_hops": [{"hop": 1, "between_forms": ["A", "A"], "atoms_that_move_A": [["B", 1.58]], "B_at_the_top": {"neighbours_A": {"Mo": [2.04, 2.04, 2.04, 2.04]}, "next_atom_beyond_those_A": 2.77, "Voronoi_volume_A3": 10.5, "Bader_charge_e": -0.88}, "top_over_its_two_ends_eV": {"r²SCAN": [1.28, 1.28]}, "top_over_the_lowest_form_eV": {"r²SCAN": 1.28}}], "lowest_route_in_any_direction": {"hops_in_a_repeat": 2, "repeat_A": 3.15, "highest_hop": 1, "migration_barrier_eV": {"r²SCAN": 1.28, "PBEsol": 1.24, "RPBE": 1.2}}}], "at_the_boundary": [{"defect": "B on a site", "searched": {"PET-MAD": {"starts": 28, "forms": 13}, "r²SCAN": {"forms": 4}}, "forms": [{"form": "A", "B": {"height_A": 1.41, "neighbours_A": {"Mo": [2.36, 2.43, 2.61, 2.67, 2.75, 2.77, 2.79, 2.82, 2.84, 2.94, 2.98]}, "next_atom_beyond_those_A": 3.51, "Voronoi_volume_A3": 14.5, "from_the_nearest_Mo_site_A": 0.4, "Bader_charge_e": -0.86}, "over_the_lowest_form_eV": {"r²SCAN": 0.0}}, {"form": "B", "B": {"height_A": 1.56, "neighbours_A": {"Mo": [2.38, 2.41, 2.46, 2.56, 2.65, 2.76, 2.87, 2.96]}, "next_atom_beyond_those_A": 3.01, "Voronoi_volume_A3": 14.5, "from_the_nearest_Mo_site_A": 0.47, "Bader_charge_e": -0.85}, "over_the_lowest_form_eV": {"r²SCAN": 0.03}}, {"form": "C", "B": {"height_A": 1.42, "neighbours_A": {"Mo": [2.36, 2.42, 2.62, 2.7, 2.72, 2.77, 2.78, 2.79, 2.84, 2.97, 3.01]}, "next_atom_beyond_those_A": 3.53, "Voronoi_volume_A3": 14.5, "from_the_nearest_Mo_site_A": 0.42, "Bader_charge_e": -0.85}, "over_the_lowest_form_eV": {"r²SCAN": 0.03}}], "lowest_form_over_the_lowest_state_of_B_here_eV": {"r²SCAN": 1.03, "PBEsol": 0.9, "RPBE": 1.03}}, {"defect": "B as an interstitial", "searched": {"PET-MAD": {"starts": 156, "forms": 45, "paths": 1316}, "r²SCAN": {"forms": 18, "paths": 18, "further_tops_looked_at": 61}}, "forms": [{"form": "A", "B": {"height_A": 0.01, "neighbours_A": {"Mo": [2.07, 2.08, 2.09, 2.1, 2.23, 2.23]}, "next_atom_beyond_those_A": 3.25, "Voronoi_volume_A3": 9.7, "Bader_charge_e": -1.11}, "over_the_lowest_form_eV": {"r²SCAN": 0.0}}, {"form": "B", "B": {"height_A": 0.02, "neighbours_A": {"Mo": [2.01, 2.03, 2.17, 2.24, 2.25, 2.34]}, "next_atom_beyond_those_A": 2.83, "Voronoi_volume_A3": 10.1, "Bader_charge_e": -1.06}, "over_the_lowest_form_eV": {"r²SCAN": 0.38}}, {"form": "C", "B": {"height_A": 0.06, "neighbours_A": {"Mo": [2.01, 2.03, 2.17, 2.23, 2.28, 2.37]}, "next_atom_beyond_those_A": 2.75, "Voronoi_volume_A3": 10.1, "Bader_charge_e": -1.05}, "over_the_lowest_form_eV": {"r²SCAN": 0.39}}, {"form": "D", "B": {"height_A": 1.12, "neighbours_A": {"Mo": [2.03, 2.03, 2.19, 2.2, 2.21, 2.22]}, "next_atom_beyond_those_A": 3.52, "Voronoi_volume_A3": 9.9, "Bader_charge_e": -1.11}, "over_the_lowest_form_eV": {"r²SCAN": 0.39}}, {"form": "E", "B": {"height_A": 1.14, "neighbours_A": {"Mo": [2.03, 2.04, 2.2, 2.2, 2.21, 2.22]}, "next_atom_beyond_those_A": 3.52, "Voronoi_volume_A3": 9.9, "Bader_charge_e": -1.12}, "over_the_lowest_form_eV": {"r²SCAN": 0.42}}, {"form": "F", "B": {"height_A": 0.05, "neighbours_A": {"Mo": [2.01, 2.03, 2.18, 2.22, 2.32, 2.41]}, "next_atom_beyond_those_A": 2.66, "Voronoi_volume_A3": 10.2, "Bader_charge_e": -1.04}, "over_the_lowest_form_eV": {"r²SCAN": 0.48}}, {"form": "G", "B": {"height_A": 0.07, "neighbours_A": {"Mo": [2.01, 2.03, 2.18, 2.22, 2.33, 2.43]}, "next_atom_beyond_those_A": 2.63, "Voronoi_volume_A3": 10.2, "Bader_charge_e": -1.03}, "over_the_lowest_form_eV": {"r²SCAN": 0.48}}], "lowest_form_over_the_lowest_state_of_B_here_eV": {"r²SCAN": 0.0, "PBEsol": 0.0, "RPBE": 0.0}, "main_hops": [{"hop": 1, "between_forms": ["D", "C"], "atoms_that_move_A": [["B", 1.68]], "B_at_the_top": {"height_A": 0.49, "neighbours_A": {"Mo": [2.06, 2.06, 2.08, 2.12]}, "next_atom_beyond_those_A": 2.45, "Voronoi_volume_A3": 10.5, "Bader_charge_e": -0.95}, "top_over_its_two_ends_eV": {"r²SCAN": [1.04, 1.05]}, "top_over_the_lowest_form_eV": {"r²SCAN": 1.43}}, {"hop": 2, "between_forms": ["B", "E"], "atoms_that_move_A": [["B", 1.65]], "B_at_the_top": {"height_A": 0.52, "neighbours_A": {"Mo": [2.06, 2.06, 2.08, 2.11]}, "next_atom_beyond_those_A": 2.45, "Voronoi_volume_A3": 10.5, "Bader_charge_e": -0.94}, "top_over_its_two_ends_eV": {"r²SCAN": [1.05, 1.02]}, "top_over_the_lowest_form_eV": {"r²SCAN": 1.43}}, {"hop": 3, "between_forms": ["G", "D"], "atoms_that_move_A": [["B", 1.72]], "B_at_the_top": {"height_A": 0.49, "neighbours_A": {"Mo": [2.06, 2.06, 2.07, 2.1]}, "next_atom_beyond_those_A": 2.47, "Voronoi_volume_A3": 10.5, "Bader_charge_e": -0.93}, "top_over_its_two_ends_eV": {"r²SCAN": [1.17, 1.26]}, "top_over_the_lowest_form_eV": {"r²SCAN": 1.65}}, {"hop": 4, "between_forms": ["F", "E"], "atoms_that_move_A": [["B", 1.71]], "B_at_the_top": {"height_A": 0.5, "neighbours_A": {"Mo": [2.06, 2.06, 2.07, 2.11]}, "next_atom_beyond_those_A": 2.46, "Voronoi_volume_A3": 10.5, "Bader_charge_e": -0.93}, "top_over_its_two_ends_eV": {"r²SCAN": [1.2, 1.26]}, "top_over_the_lowest_form_eV": {"r²SCAN": 1.68}}, {"hop": 5, "between_forms": ["B", "F"], "atoms_that_move_A": [["B", 2.01]], "B_at_the_top": {"height_A": 0.05, "neighbours_A": {"Mo": [2.05, 2.05, 2.06, 2.07]}, "next_atom_beyond_those_A": 2.74, "Voronoi_volume_A3": 10.9, "Bader_charge_e": -0.9}, "top_over_its_two_ends_eV": {"r²SCAN": [1.55, 1.45]}, "top_over_the_lowest_form_eV": {"r²SCAN": 1.93}}], "lowest_route_along_[1-12]": {"hops_in_a_repeat": 8, "repeat_A": {"[1-12]": 7.72, "[1-1-1]": 0.0}, "highest_hop": 4, "migration_barrier_eV": {"r²SCAN": 1.68, "PBEsol": 1.63, "RPBE": 1.58}}, "lowest_route_along_[1-1-1]": {"hops_in_a_repeat": 3, "repeat_A": {"[1-12]": 0.0, "[1-1-1]": 2.73}, "highest_hop": 5, "migration_barrier_eV": {"r²SCAN": 1.93, "PBEsol": 1.92, "RPBE": 1.82}}}], "result": {"in the perfect crystal": {"carried_in_r²SCAN_by": "B as an interstitial", "activation_energy_eV": {"r²SCAN": 1.28, "PBEsol": 1.24, "RPBE": 1.2}}, "along [1-12]": {"carried_in_r²SCAN_by": "B as an interstitial", "activation_energy_eV": {"r²SCAN": 1.68, "PBEsol": 1.63, "RPBE": 1.58}}, "along [1-1-1]": {"carried_in_r²SCAN_by": "B as an interstitial", "activation_energy_eV": {"r²SCAN": 1.93, "PBEsol": 1.92, "RPBE": 1.82}}, "segregation_energy_eV_negative_if_bound": {"r²SCAN": -1.27, "PBEsol": -1.23, "RPBE": -1.17}, "easiest_top_over_the_lowest_state_in_the_perfect_crystal_eV": {"r²SCAN": 0.41, "PBEsol": 0.4, "RPBE": 0.41}, "easiest_direction_less_the_perfect_crystal_eV": {"r²SCAN": 0.4, "PBEsol": 0.4, "RPBE": 0.38}, "agreement": "The methods agree on the sign. In r²SCAN, PBEsol and RPBE the activation energy is higher along the boundary. They span 0.02 eV, or 5% of the largest.", "with_the_segregation_energy_counted": {"about": "That difference plus the segregation energy is the change in the activation energy of the flux of B, while it's dilute and in equilibrium with the perfect crystal. A strongly bound one soon fills its sites, and then gains less.", "easiest_direction_less_the_perfect_crystal_eV": {"r²SCAN": -0.87, "PBEsol": -0.84, "RPBE": -0.79}, "agreement": "The methods agree on the sign. In r²SCAN, PBEsol and RPBE that flux has a lower activation energy along the boundary. They span 0.08 eV, or 9% of the largest."}, "log10_rates": {"about": "The common logarithm of (kT/h) exp(−E/kT), per second, with that activation energy as E. The prefactor is assumed, and entropies and correlation are left out, so it may be off by a few powers of ten.", "at_100_C": {"easiest direction": {"r²SCAN": -9.8, "PBEsol": -9.1, "RPBE": -8.4, "spread": 1.4}, "perfect crystal": {"r²SCAN": -4.4, "PBEsol": -3.9, "RPBE": -3.3, "spread": 1.1}}, "at_400_C": {"easiest direction": {"r²SCAN": 0.6, "PBEsol": 0.9, "RPBE": 1.3, "spread": 0.7}, "perfect crystal": {"r²SCAN": 3.6, "PBEsol": 3.9, "RPBE": 4.2, "spread": 0.6}}}}, "structures": {"of": "B as an interstitial, at the boundary, relaxed in r²SCAN", "cell_A": [[7.7178, 5.4573, 0.0], [-7.7178, 5.4573, 0.0], [-1.2939, -1.0299, 29.1011]], "boundary_at_z_A": 14.55, "symbols": "Mo Mo Mo Mo Mo Mo Mo Mo Mo Mo Mo Mo Mo Mo Mo Mo Mo Mo Mo Mo Mo Mo Mo Mo Mo Mo Mo Mo Mo Mo Mo Mo Mo Mo Mo Mo Mo Mo Mo Mo Mo Mo Mo Mo Mo Mo Mo Mo Mo Mo Mo Mo Mo Mo Mo Mo Mo Mo Mo Mo Mo Mo Mo Mo Mo Mo Mo Mo Mo Mo Mo Mo Mo Mo Mo Mo Mo Mo Mo Mo Mo Mo Mo Mo Mo Mo Mo Mo Mo Mo Mo Mo Mo Mo Mo Mo Mo Mo Mo Mo Mo Mo Mo Mo Mo Mo Mo Mo Mo Mo Mo Mo Mo Mo Mo Mo Mo Mo Mo Mo Mo Mo Mo Mo Mo Mo Mo Mo Mo Mo Mo Mo Mo Mo Mo Mo Mo Mo Mo Mo Mo Mo Mo Mo Mo Mo Mo Mo Mo Mo Mo Mo Mo Mo Mo Mo B", "lowest_form_A": [[3.86, 1.38, 0.01], [6.44, 2.28, 0.08], [1.28, 0.44, 0.08], [3.84, 1.32, 26.81], [1.29, -0.52, 26.82], [6.42, 0.38, 26.88], [3.86, 4.11, 0.01], [6.44, 5.01, 0.08], [1.28, 3.16, 0.08], [3.84, 4.05, 26.81], [1.29, 2.2, 26.82], [6.42, 3.11, 26.88], [3.86, 6.83, 0.01], [6.44, 7.74, 0.08], [1.28, 5.89, 0.08], [3.84, 6.77, 26.81], [1.29, 4.93, 26.82], [6.42, 5.84, 26.88], [3.86, 9.56, 0.01], [6.44, 10.47, 0.08], [1.28, 8.62, 0.08], [3.84, 9.5, 26.81], [1.29, 7.66, 26.82], [6.42, 8.56, 26.88], [5.14, 0.45, 2.27], [2.57, 2.28, 2.27], [-0.0, 1.36, 2.28], [3.85, 1.36, 4.48], [1.28, 0.45, 4.49], [6.42, 2.27, 4.49], [5.12, 0.45, 6.71], [-0.02, 1.36, 6.71], [2.56, 2.27, 6.71], [1.26, 0.44, 8.93], [6.4, 2.27, 8.94], [3.84, 1.36, 8.94], [-0.03, 1.37, 11.14], [2.54, 2.27, 11.15], [5.11, 0.45, 11.17], [6.42, -0.43, 13.37], [1.18, 0.28, 13.26], [3.82, 1.39, 13.45], [0.03, 1.36, 15.68], [5.16, -0.53, 15.75], [2.66, 0.24, 15.85], [6.45, 0.4, 17.96], [1.29, -0.52, 17.97], [3.88, 1.31, 17.98], [0.01, 1.31, 20.18], [2.59, 0.39, 20.18], [5.16, -0.51, 20.18], [1.29, -0.52, 22.41], [3.86, 1.31, 22.41], [6.44, 0.39, 22.42], [2.57, 0.4, 24.61], [-0.0, 1.31, 24.62], [5.15, -0.52, 24.62], [5.14, 3.18, 2.27], [2.57, 5.0, 2.27], [-0.0, 4.09, 2.28], [3.85, 4.09, 4.48], [1.28, 3.18, 4.49], [6.42, 5.0, 4.49], [5.13, 3.18, 6.71], [-0.02, 4.09, 6.71], [2.56, 5.0, 6.72], [1.27, 3.18, 8.93], [6.41, 5.0, 8.94], [3.84, 4.09, 8.94], [-0.04, 4.11, 11.13], [2.56, 5.01, 11.16], [5.11, 3.17, 11.17], [6.43, 2.29, 13.37], [1.22, 3.22, 13.29], [3.85, 4.12, 13.44], [-0.0, 4.09, 15.69], [5.16, 2.22, 15.76], [2.64, 3.18, 15.85], [6.45, 3.13, 17.95], [1.31, 2.22, 17.97], [3.9, 4.06, 18.0], [0.01, 4.04, 20.17], [2.58, 3.13, 20.19], [5.16, 2.22, 20.19], [1.29, 2.21, 22.41], [3.87, 4.04, 22.41], [6.44, 3.12, 22.41], [2.57, 3.12, 24.61], [-0.0, 4.03, 24.62], [5.15, 2.21, 24.62], [5.14, 5.91, 2.27], [2.57, 7.73, 2.27], [-0.0, 6.82, 2.28], [3.85, 6.82, 4.49], [1.28, 5.91, 4.49], [6.42, 7.73, 4.49], [5.13, 5.91, 6.71], [-0.02, 6.82, 6.72], [2.56, 7.73, 6.71], [1.27, 5.91, 8.94], [6.41, 7.73, 8.93], [3.84, 6.82, 8.94], [-0.02, 6.82, 11.15], [2.56, 7.73, 11.16], [5.12, 5.9, 11.16], [6.4, 4.99, 13.37], [1.27, 5.91, 13.37], [3.85, 6.8, 13.44], [-0.0, 6.77, 15.69], [5.16, 4.97, 15.76], [2.58, 5.87, 15.76], [6.46, 5.86, 17.95], [1.29, 4.96, 17.96], [3.87, 6.77, 17.97], [0.01, 6.77, 20.18], [2.58, 5.86, 20.18], [5.16, 4.95, 20.18], [1.29, 4.94, 22.41], [3.87, 6.77, 22.41], [6.44, 5.86, 22.41], [2.57, 5.85, 24.61], [-0.0, 6.76, 24.62], [5.15, 4.94, 24.62], [5.14, 8.64, 2.27], [2.57, 10.46, 2.27], [-0.0, 9.55, 2.28], [3.85, 9.55, 4.48], [1.28, 8.63, 4.49], [6.42, 10.46, 4.49], [5.13, 8.64, 6.72], [-0.02, 9.54, 6.71], [2.56, 10.46, 6.71], [1.27, 8.63, 8.94], [6.41, 10.46, 8.94], [3.84, 9.55, 8.94], [-0.04, 9.53, 11.13], [2.56, 10.44, 11.15], [5.12, 8.63, 11.17], [6.42, 7.74, 13.36], [1.26, 8.57, 13.38], [3.84, 9.54, 13.44], [0.01, 9.51, 15.68], [5.14, 7.69, 15.75], [2.59, 8.52, 15.76], [6.45, 8.58, 17.96], [1.29, 7.68, 17.96], [3.89, 9.48, 17.99], [0.01, 9.5, 20.18], [2.58, 8.58, 20.18], [5.16, 7.67, 20.18], [1.29, 7.67, 22.41], [3.87, 9.49, 22.41], [6.44, 8.58, 22.41], [2.57, 8.58, 24.61], [-0.0, 9.49, 24.62], [5.15, 7.67, 24.62], [-5.8, 7.18, 14.56]], "top_of_the_easiest_route_A": [[3.86, 1.38, 0.01], [6.44, 2.28, 0.08], [1.28, 0.44, 0.08], [3.84, 1.32, 26.81], [1.29, -0.52, 26.82], [6.42, 0.38, 26.88], [3.86, 4.11, 0.01], [6.44, 5.01, 0.08], [1.28, 3.16, 0.08], [3.84, 4.05, 26.81], [1.29, 2.2, 26.82], [6.42, 3.11, 26.88], [3.86, 6.83, 0.01], [6.44, 7.74, 0.08], [1.28, 5.89, 0.08], [3.84, 6.77, 26.81], [1.29, 4.93, 26.82], [6.42, 5.84, 26.88], [3.86, 9.56, 0.01], [6.44, 10.47, 0.08], [1.28, 8.62, 0.08], [3.84, 9.5, 26.81], [1.29, 7.66, 26.82], [6.42, 8.56, 26.88], [5.16, 0.4, 2.27], [2.59, 2.22, 2.27], [0.02, 1.31, 2.28], [3.89, 1.26, 4.49], [1.32, 0.34, 4.49], [6.46, 2.17, 4.49], [5.19, 0.3, 6.72], [0.05, 1.2, 6.72], [2.62, 2.12, 6.72], [1.34, 0.24, 8.94], [6.49, 2.07, 8.93], [3.92, 1.16, 8.94], [0.07, 1.11, 11.16], [2.66, 2.02, 11.16], [5.24, 0.18, 11.12], [6.52, -0.76, 13.39], [1.32, 0.11, 13.35], [4.02, 1.01, 13.23], [-0.0, 1.52, 15.74], [5.12, -0.14, 15.68], [2.39, 0.49, 15.74], [6.44, 0.62, 17.93], [1.3, -0.35, 18.0], [3.87, 1.52, 17.9], [0.01, 1.46, 20.18], [2.59, 0.55, 20.17], [5.16, -0.35, 20.16], [1.29, -0.42, 22.4], [3.87, 1.41, 22.4], [6.44, 0.49, 22.41], [2.58, 0.45, 24.61], [0.0, 1.36, 24.63], [5.15, -0.46, 24.62], [5.16, 3.12, 2.27], [2.59, 4.95, 2.27], [0.02, 4.04, 2.28], [3.89, 3.99, 4.49], [1.32, 3.07, 4.49], [6.46, 4.9, 4.49], [5.19, 3.03, 6.72], [0.05, 3.93, 6.72], [2.62, 4.84, 6.72], [1.35, 2.97, 8.95], [6.49, 4.8, 8.94], [3.92, 3.89, 8.95], [0.09, 3.82, 11.18], [2.65, 4.73, 11.2], [5.23, 2.94, 11.16], [6.56, 1.98, 13.34], [1.42, 2.78, 13.46], [3.94, 3.8, 13.46], [-0.01, 4.25, 15.74], [5.49, 2.75, 15.65], [2.53, 3.5, 15.88], [6.48, 3.33, 18.01], [1.3, 2.4, 17.97], [3.9, 4.25, 17.97], [0.01, 4.19, 20.17], [2.59, 3.27, 20.18], [5.16, 2.36, 20.17], [1.29, 2.31, 22.4], [3.87, 4.14, 22.4], [6.44, 3.22, 22.41], [2.58, 3.18, 24.61], [0.0, 4.09, 24.62], [5.15, 2.26, 24.62], [5.16, 5.85, 2.27], [2.59, 7.68, 2.27], [0.02, 6.76, 2.28], [3.89, 6.72, 4.49], [1.32, 5.8, 4.49], [6.46, 7.63, 4.49], [5.19, 5.75, 6.72], [0.05, 6.66, 6.72], [2.62, 7.57, 6.72], [1.35, 5.7, 8.95], [6.49, 7.52, 8.95], [3.92, 6.61, 8.95], [0.08, 6.55, 11.16], [2.64, 7.47, 11.17], [5.21, 5.66, 11.18], [6.5, 4.73, 13.39], [1.38, 5.56, 13.41], [3.94, 6.58, 13.39], [0.12, 6.9, 15.73], [5.17, 5.34, 15.72], [2.62, 6.13, 15.74], [6.46, 6.06, 17.96], [1.29, 5.14, 18.0], [3.89, 6.97, 17.98], [0.01, 6.91, 20.19], [2.59, 6.0, 20.18], [5.16, 5.1, 20.19], [1.29, 5.04, 22.4], [3.87, 6.87, 22.41], [6.44, 5.95, 22.41], [2.58, 5.91, 24.61], [-0.0, 6.82, 24.62], [5.15, 4.99, 24.62], [5.16, 8.58, 2.27], [2.59, 10.41, 2.27], [0.02, 9.49, 2.28], [3.89, 9.44, 4.49], [1.32, 8.53, 4.49], [6.46, 10.35, 4.49], [5.19, 8.48, 6.72], [0.05, 9.39, 6.72], [2.62, 10.3, 6.72], [1.34, 8.42, 8.94], [6.5, 10.25, 8.94], [3.92, 9.34, 8.94], [0.06, 9.29, 11.15], [2.64, 10.18, 11.14], [5.22, 8.39, 11.16], [6.5, 7.46, 13.39], [1.36, 8.3, 13.39], [3.92, 9.28, 13.38], [0.06, 9.65, 15.71], [5.18, 8.01, 15.71], [2.64, 8.76, 15.74], [6.44, 8.8, 17.96], [1.31, 7.86, 17.97], [3.87, 9.7, 17.94], [0.02, 9.64, 20.19], [2.59, 8.73, 20.19], [5.16, 7.83, 20.17], [1.29, 7.77, 22.4], [3.87, 9.6, 22.4], [6.44, 8.69, 22.41], [2.58, 8.64, 24.62], [0.0, 9.54, 24.62], [5.15, 7.72, 24.62], [3.69, 1.94, 15.06]]}, "notes_on_the_results": {"doubts": ["For B as an interstitial, at the boundary: at its highest point along [1-12] the two sides have sheared by 0.5 Å, which one defect couldn't do to a wide boundary, so that barrier may depend on the cell's width."]}, "run_times": ["search for forms and paths on the learned potential PET-MAD, 21 runs (128 to 157 atoms): 2 to 2,501 s each on 8 vCPUs (AMD EPYC, Intel Xeon).", "search for forms and paths on the learned potential PET-MAD (157 atoms): 4,264 s on 16 vCPUs (Intel Xeon).", "force constants on the learned potential PET-MAD, from which DFT's optimiser starts, 19 runs (156 to 157 atoms): 35 to 210 s each on 8 vCPUs (AMD EPYC, Intel Xeon).", "r²SCAN relaxations of forms, paths and saddles in the DFT code, 20 runs (156 to 157 atoms): 18 to 217 s each on one H100.", "r²SCAN single point, with a search for lower electronic states, in the DFT code, 18 runs (128 to 157 atoms): 31 to 72 s each on one H100.", "PBEsol stresses of the perfect crystal, for its lattice, in the DFT code (1 atoms): 5 s on 16 vCPUs (AMD EPYC).", "PBEsol single point, with a search for lower electronic states, in the DFT code, 10 runs (128 to 157 atoms): 21 to 34 s each on one H100.", "RPBE stresses of the perfect crystal, for its lattice, in the DFT code (1 atoms): 4 s on 16 vCPUs (AMD EPYC).", "RPBE single point, with a search for lower electronic states, in the DFT code, 9 runs (128 to 157 atoms): 15 to 27 s each on one H100.", "r²SCAN single point, with a search for lower electronic states, in the DFT code (156 atoms): 59 s on one H200.", "RPBE single point, with a search for lower electronic states, in the DFT code (156 atoms): 25 s on one H200.", "r²SCAN relaxations of forms, paths and saddles in the DFT code, 3 runs (128 to 129 atoms): 441 to 855 s each on 8 vCPUs (AMD EPYC, Intel Xeon).", "r²SCAN single point, with a search for lower electronic states, in the DFT code (128 atoms): 265 s on 16 vCPUs (AMD EPYC).", "PBEsol single point, with a search for lower electronic states, in the DFT code (128 atoms): 143 s on 16 vCPUs (AMD EPYC).", "RPBE single point, with a search for lower electronic states, in the DFT code (128 atoms): 108 s on 16 vCPUs (AMD EPYC)."]}